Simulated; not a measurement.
{"material": "R-3m NiCl₂(0001) on Fm-3m BaTe(100)", "family": "junctions of semiconductors and insulators", "design": {"substrate": "BaTe", "film": "NiCl2", "fit": 1}, "method": "One abrupt interface between two stoichiometric slabs in vacuum, at 0 K, with the film strained to the substrate. Indices are on the axes of each space group's standard setting. Each crystal was relaxed beforehand in r²SCAN+rVV10 in VASP. The learned potential PET-MAD ranked its faces and endings, and with D3 chose the arrangement, and but for magnetic metals and some other magnets set the film's thinning and inner displacements and each slab's far face, which DFT holds as they are. r²SCAN+rVV10 in our DFT code (PAW, 480 eV, dipole correction) relaxed up to 6 Å on each side of the interface, and the same atoms of each slab alone, for up to three pairs of endings. The values are those of the pair with the highest work of separation less the cost of its two cuts, which is the potential's less what the bare slabs gain in DFT. Band edges are those of the unstrained bulk crystals in HSE06, plus any spin–orbit shift from r²SCAN in VASP, lined up by the atoms' potentials in each slab's middle, and followed to the interface along any field there.", "check_against_measurements": {"summary": "The valence offsets were compared with published measurements on 103 pairs, whatever face was measured, and the conduction offsets on 40, many of them derived from measured gaps. They were 0.91 and 0.93 eV off (root mean square). Half of the valence offsets were within 0.38 eV, but 19 missed by over 1 eV, and the worst by 3.9 eV. Sorted afterwards, those with a face that is said to be made neutral by a partly filled plane, or with a warning of a field, did no better than predicting no change, and those with a gap of over 6 eV were about 1.2 eV off. The work and the dipole are unchecked. About a fifth of the library was added after this comparison: most of its magnets, ordered alloys and semimetals, every crystal of over 24 atoms, and those with Pr, Nd or a noble gas.", "properties": {"valence offset": {"bar": "missed, with a mean error in a change of 0.92 eV, against a bar of 0.35 and 1.76 for predicting no change", "least_change_taken_as_resolved": "0.95 eV"}, "conduction offset": {"bar": "missed, with a mean error in a change of 0.70 eV, against a bar of 0.35 and 1.42 for predicting no change", "least_change_taken_as_resolved": "0.95 eV"}}}, "known_limit": "Our DFT code often warns that a k-mesh, which is shifted off Γ, lacks the crystal's symmetry. For 107 bulk crystals with that warning, the HSE06 gaps were within 0.1 eV of VASP's. Its effect on the slabs is untested.", "warnings": ["HSE06 can miss a magnet's gap by over 1 eV. It makes those of iron(III)'s and chromium(III)'s oxides too wide, and those of manganese(II)'s compounds too narrow.", "Nothing tests how far the two crystals would react in time, or whether this interface could be grown. Other faces, endings or oxygen contents can give very different values."], "substrate": {"formula": "BaTe", "space_group": "Fm-3m", "lattice_lengths_A": [7.02, 7.02, 7.02], "face": "(100)", "cells_in_the_ending": 1, "outer_planes_before_relaxing": "BaTe, BaTe at 3.5 Å", "on_the_relaxed_bare_face": "each element's outermost atom lies at a depth of 0.0 Å for Te and 0.1 Å for Ba", "hse06_gap_eV": 2.04, "r2scan_rvv10_gap_without_spin_orbit_coupling_eV": 1.92, "spin_orbit_coupling_included": true, "bare_ionisation_energy_eV": 4.57, "bare_electron_affinity_eV": 2.53}, "film": {"formula": "NiCl2", "space_group": "R-3m", "lattice_lengths_A": [3.446, 3.446, 17.095], "face": "(0001)", "cells_in_the_ending": 1, "outer_planes_before_relaxing": "Cl, Ni at 1.3 Å, Cl at 2.6 Å", "on_the_relaxed_bare_face": "each element's outermost atom lies at a depth of 0.0 Å for Cl and 1.3 Å for Ni", "note": "The lattice lengths are the unstrained crystal's, and the bare levels the strained film's.", "hse06_gap_eV": 4.23, "r2scan_rvv10_gap_without_spin_orbit_coupling_eV": 2.34, "spin_orbit_coupling_included": false, "bare_ionisation_energy_eV": 8.13, "bare_electron_affinity_eV": 3.89}, "fit": "12 cells of NiCl₂(0001) on 5 of BaTe(100), with [2-1-10] along [001], in 123.2 Å² and 204 atoms; the film is strained by +1.9% and −2.0% in the plane and +0.1% along its normal", "values": {"valence_offset_eV": -2.99, "conduction_offset_eV": -0.8, "work_of_separation_J_per_m2": 0.26, "shortest_distance_across_A": 3.52, "interface_dipole_eV": 0.56, "alignment": "staggered (type II), with the lower conduction edge in NiCl₂ and the higher valence edge in BaTe"}, "standard_errors": {}, "definitions": {"valence_offset_eV": "The film's valence edge less the substrate's.", "conduction_offset_eV": "The film's conduction edge less the substrate's.", "work_of_separation_J_per_m2": "The energy to part the interface into two relaxed slabs, with the film still strained.", "shortest_distance_across_A": "The shortest distance between an atom of the substrate and one of the film.", "interface_dipole_eV": "How far joining raises the film's levels against the substrate's, from where a common vacuum level puts them."}, "search": ["the learned potential PET-MAD, with D3's dispersion, relaxed 32 placings, and has a work of separation of 0.31 J/m² for this one", "BaTe ends, before relaxing and in one cell of its face, in BaTe, BaTe at 3.5 Å", "NiCl₂ ends, before relaxing and in one cell of its face, in Cl, Ni at 1.3 Å, Cl at 2.6 Å", "the potential has no spin, and was given Mg in place of Ni", "in the search, magnetic NiCl₂ kept its bulk's structure throughout"], "other_endings": [], "bonding": "shortest distance across 3.52 Å (Cl–Ba, the film's atom first); contacts within 1.17 times their covalent radii and 0.7 Å of both atoms' shortest: Cl–Ba 2.4 per nm² at 3.52–3.69 Å", "magnetism": ["bulk NiCl₂ is antiferromagnetic, with 1.6 µB on Ni, which came lowest from 4 collinear starts in VASP's r²SCAN before it was relaxed, by 2 meV for each magnetic atom; longer and non-collinear orders weren't tried, and the real crystal's may differ", "in our DFT code's spheres, which differ from VASP's, its magnetic atoms nearest the interface have 1.6 µB on Ni, against 1.6 µB on Ni at the bare face; inside the slab they have 1.6 µB on Ni", "NiCl₂'s cells are counted as magnetic ones, and its slab's moments needn't cancel", "with spins started as in the bulk, the joined cell has −0.1 µB, and its parts 0.0"], "moments_of_the_structures_atoms_bohr_magnetons": [0.0, 0.0, 0.0, 0.0, 0.0, 0.0, 0.0, 0.0, 0.0, 0.0, 0.0, 0.05, 0.0, 0.0, 0.0, 0.0, 0.0, 0.0, 0.0, 0.0, 0.0, 0.0, 0.0, 0.05, 0.0, 0.0, 0.0, 0.0, 0.0, 0.0, 0.0, 0.0, 0.0, 0.0, 0.0, 0.06, 0.0, 0.0, 0.0, 0.0, 0.0, 0.0, 0.0, 0.0, 0.0, 0.0, 0.0, 0.05, 0.0, 0.0, 0.0, 0.0, 0.0, 0.0, 0.0, 0.0, 0.0, 0.0, 0.0, 0.05, -0.17, -1.59, -0.17, 0.17, 1.59, 0.17, -0.17, -1.59, -0.17, 0.17, 1.57, 0.16, -0.17, -1.59, -0.17, 0.17, 1.59, 0.17, -0.17, -1.59, -0.17, 0.16, 1.57, 0.16, -0.17, -1.59, -0.17, 0.17, 1.59, 0.17, -0.17, -1.59, -0.17, 0.16, 1.57, 0.15, -0.17, -1.59, -0.17, 0.17, 1.59, 0.17, -0.17, -1.59, -0.17, 0.17, 1.55, 0.16, -0.17, -1.59, -0.17, 0.17, 1.59, 0.17, -0.17, -1.59, -0.17, 0.16, 1.57, 0.17, -0.17, -1.59, -0.17, 0.17, 1.59, 0.17, -0.17, -1.59, -0.17, 0.16, 1.57, 0.16, -0.17, -1.59, -0.17, 0.17, 1.59, 0.17, -0.17, -1.59, -0.17, 0.16, 1.56, 0.15, -0.17, -1.59, -0.17, 0.17, 1.59, 0.17, -0.17, -1.59, -0.17, 0.16, 1.56, 0.17, -0.17, -1.59, -0.17, 0.17, 1.59, 0.17, -0.17, -1.59, -0.17, 0.16, 1.57, 0.16, -0.17, -1.59, -0.17, 0.17, 1.59, 0.17, -0.17, -1.59, -0.17, 0.16, 1.57, 0.15, -0.17, -1.59, -0.17, 0.17, 1.59, 0.17, -0.17, -1.59, -0.17, 0.17, 1.55, 0.16, -0.17, -1.59, -0.17, 0.17, 1.59, 0.17, -0.17, -1.59, -0.17, 0.16, 1.57, 0.17], "structure": {"cell_A": [[4.964, 4.964, 0.0], [-14.893, 9.928, 0.0], [0.0, 0.0, 56.0]], "symbols": "Ba Te Ba Te Ba Te Ba Te Ba Te Ba Te Ba Te Ba Te Ba Te Ba Te Ba Te Ba Te Ba Te Ba Te Ba Te Ba Te Ba Te Ba Te Ba Te Ba Te Ba Te Ba Te Ba Te Ba Te Ba Te Ba Te Ba Te Ba Te Ba Te Ba Te Cl Ni Cl Cl Ni Cl Cl Ni Cl Cl Ni Cl Cl Ni Cl Cl Ni Cl Cl Ni Cl Cl Ni Cl Cl Ni Cl Cl Ni Cl Cl Ni Cl Cl Ni Cl Cl Ni Cl Cl Ni Cl Cl Ni Cl Cl Ni Cl Cl Ni Cl Cl Ni Cl Cl Ni Cl Cl Ni Cl Cl Ni Cl Cl Ni Cl Cl Ni Cl Cl Ni Cl Cl Ni Cl Cl Ni Cl Cl Ni Cl Cl Ni Cl Cl Ni Cl Cl Ni Cl Cl Ni Cl Cl Ni Cl Cl Ni Cl Cl Ni Cl Cl Ni Cl Cl Ni Cl Cl Ni Cl Cl Ni Cl Cl Ni Cl Cl Ni Cl Cl Ni Cl Cl Ni Cl Cl Ni Cl Cl Ni Cl Cl Ni Cl Cl Ni Cl Cl Ni Cl Cl Ni Cl", "substrate_atoms": 60, "positions_from_the_learned_potential_A": [[-7.44, 12.41, 7.68], [-9.92, 9.93, 7.6], [-9.92, 9.93, 11.08], [-7.44, 12.42, 11.1], [-7.45, 12.41, 14.6], [-9.93, 9.93, 14.6], [-9.93, 9.93, 18.11], [-7.45, 12.41, 18.11], [-7.45, 12.4, 21.64], [-9.93, 9.92, 21.61], [-9.94, 9.92, 25.15], [-7.46, 12.4, 25.07], [-2.48, 7.45, 7.68], [-4.96, 4.97, 7.6], [-4.96, 4.97, 11.08], [-2.48, 7.45, 11.1], [-2.48, 7.45, 14.6], [-4.96, 4.96, 14.6], [-4.96, 4.96, 18.11], [-2.48, 7.45, 18.11], [-2.49, 7.44, 21.64], [-4.97, 4.96, 21.6], [-4.98, 4.95, 25.12], [-2.5, 7.44, 25.06], [-7.44, 7.45, 7.68], [-4.96, 9.93, 7.6], [-4.96, 9.93, 11.08], [-7.44, 7.45, 11.1], [-7.45, 7.45, 14.6], [-4.96, 9.93, 14.6], [-4.96, 9.93, 18.11], [-7.45, 7.45, 18.11], [-7.45, 7.44, 21.64], [-4.97, 9.93, 21.61], [-4.98, 9.92, 25.14], [-7.46, 7.44, 25.07], [-12.4, 12.41, 7.68], [0.0, 0.0, 7.6], [-14.89, 9.93, 11.08], [2.49, 2.49, 11.1], [-12.41, 12.41, 14.6], [-0.0, 0.0, 14.6], [0.0, 0.0, 18.11], [2.48, 2.48, 18.11], [-12.42, 12.4, 21.62], [4.96, 4.96, 21.58], [-9.94, 14.88, 25.07], [2.47, 2.47, 25.02], [-2.48, 2.49, 7.68], [0.0, 4.97, 7.6], [0.01, 4.97, 11.08], [-2.48, 2.49, 11.1], [-2.48, 2.48, 14.6], [0.0, 4.96, 14.6], [-0.0, 4.96, 18.11], [-2.48, 2.48, 18.11], [-2.49, 2.48, 21.64], [-0.01, 4.96, 21.61], [-0.01, 4.95, 25.14], [-2.49, 2.47, 25.05], [-3.15, 8.05, 48.4], [-4.53, 9.43, 47.08], [-2.6, 9.98, 45.76], [-4.53, 9.43, 42.7], [-2.6, 9.98, 41.38], [-3.15, 8.05, 40.06], [-2.6, 9.98, 37.0], [-3.15, 8.05, 35.68], [-1.22, 8.6, 34.36], [-3.15, 8.05, 31.3], [-4.53, 9.43, 29.98], [-2.6, 9.98, 28.66], [-5.63, 5.57, 48.4], [-7.01, 6.94, 47.08], [-5.08, 7.5, 45.76], [-7.01, 6.94, 42.7], [-5.08, 7.5, 41.38], [-5.63, 5.57, 40.06], [-5.08, 7.5, 37.0], [-5.63, 5.57, 35.68], [-3.7, 6.12, 34.36], [-5.63, 5.57, 31.3], [-7.01, 6.94, 29.98], [-5.08, 7.5, 28.66], [0.16, 7.22, 48.4], [-1.22, 8.6, 47.08], [-4.25, 4.19, 45.76], [-1.22, 8.6, 42.7], [-4.25, 4.19, 41.38], [0.16, 7.22, 40.06], [-4.25, 4.19, 37.0], [0.16, 7.22, 35.68], [-2.87, 2.81, 34.36], [0.16, 7.22, 31.3], [-1.22, 8.6, 29.98], [-4.25, 4.19, 28.66], [0.99, 3.91, 48.4], [-0.39, 5.29, 47.08], [1.54, 5.84, 45.76], [-0.39, 5.29, 42.7], [1.54, 5.84, 41.38], [0.99, 3.91, 40.06], [1.54, 5.84, 37.0], [0.99, 3.91, 35.68], [2.92, 4.46, 34.36], [0.99, 3.91, 31.3], [-0.39, 5.29, 29.98], [1.54, 5.84, 28.66], [-2.32, 4.74, 48.4], [-3.7, 6.12, 47.08], [-1.77, 6.67, 45.76], [-3.7, 6.12, 42.7], [-1.77, 6.67, 41.38], [-2.32, 4.74, 40.06], [-1.77, 6.67, 37.0], [-2.32, 4.74, 35.68], [-0.39, 5.29, 34.36], [-2.32, 4.74, 31.3], [-3.7, 6.12, 29.98], [-1.77, 6.67, 28.66], [-1.49, 1.43, 48.4], [-2.87, 2.81, 47.08], [-0.94, 3.36, 45.76], [-2.87, 2.81, 42.7], [-0.94, 3.36, 41.38], [-1.49, 1.43, 40.06], [-0.94, 3.36, 37.0], [-1.49, 1.43, 35.68], [0.44, 1.98, 34.36], [-1.49, 1.43, 31.3], [-2.87, 2.81, 29.98], [-0.94, 3.36, 28.66], [-10.59, 13.01, 48.4], [2.92, 4.46, 47.08], [4.85, 5.01, 45.76], [2.92, 4.46, 42.7], [4.85, 5.01, 41.38], [-10.59, 13.01, 40.06], [4.85, 5.01, 37.0], [-10.59, 13.01, 35.68], [-8.66, 13.56, 34.36], [-10.59, 13.01, 31.3], [2.92, 4.46, 29.98], [4.85, 5.01, 28.66], [-13.08, 10.53, 48.4], [0.44, 1.98, 47.08], [2.37, 2.53, 45.76], [0.44, 1.98, 42.7], [2.37, 2.53, 41.38], [-13.08, 10.53, 40.06], [2.37, 2.53, 37.0], [-13.08, 10.53, 35.68], [-11.15, 11.08, 34.36], [-13.08, 10.53, 31.3], [0.44, 1.98, 29.98], [2.37, 2.53, 28.66], [-7.28, 12.18, 48.4], [-8.66, 13.56, 47.08], [-11.7, 9.15, 45.76], [-8.66, 13.56, 42.7], [-11.7, 9.15, 41.38], [-7.28, 12.18, 40.06], [-11.7, 9.15, 37.0], [-7.28, 12.18, 35.68], [-10.32, 7.77, 34.36], [-7.28, 12.18, 31.3], [-8.66, 13.56, 29.98], [-11.7, 9.15, 28.66], [-6.46, 8.87, 48.4], [-7.84, 10.25, 47.08], [-5.91, 10.81, 45.76], [-7.84, 10.25, 42.7], [-5.91, 10.81, 41.38], [-6.46, 8.87, 40.06], [-5.91, 10.81, 37.0], [-6.46, 8.87, 35.68], [-4.53, 9.43, 34.36], [-6.46, 8.87, 31.3], [-7.84, 10.25, 29.98], [-5.91, 10.81, 28.66], [-9.77, 9.7, 48.4], [-11.15, 11.08, 47.08], [-9.22, 11.63, 45.76], [-11.15, 11.08, 42.7], [-9.22, 11.63, 41.38], [-9.77, 9.7, 40.06], [-9.22, 11.63, 37.0], [-9.77, 9.7, 35.68], [-7.84, 10.25, 34.36], [-9.77, 9.7, 31.3], [-11.15, 11.08, 29.98], [-9.22, 11.63, 28.66], [-8.94, 6.39, 48.4], [-10.32, 7.77, 47.08], [-8.39, 8.32, 45.76], [-10.32, 7.77, 42.7], [-8.39, 8.32, 41.38], [-8.94, 6.39, 40.06], [-8.39, 8.32, 37.0], [-8.94, 6.39, 35.68], [-7.01, 6.94, 34.36], [-8.94, 6.39, 31.3], [-10.32, 7.77, 29.98], [-8.39, 8.32, 28.66]], "relaxed_positions_A": [[-7.44, 12.41, 7.68], [-9.92, 9.93, 7.6], [-9.92, 9.93, 11.08], [-7.44, 12.42, 11.1], [-7.45, 12.41, 14.6], [-9.93, 9.93, 14.6], [-9.93, 9.93, 18.11], [-7.45, 12.41, 18.11], [-7.45, 12.4, 21.63], [-9.93, 9.92, 21.65], [-9.94, 9.92, 25.15], [-7.46, 12.4, 25.11], [-2.48, 7.45, 7.68], [-4.96, 4.97, 7.6], [-4.96, 4.97, 11.08], [-2.48, 7.45, 11.1], [-2.48, 7.45, 14.6], [-4.96, 4.96, 14.6], [-4.96, 4.96, 18.11], [-2.48, 7.45, 18.11], [-2.49, 7.44, 21.63], [-4.97, 4.96, 21.63], [-4.97, 4.96, 25.13], [-2.5, 7.45, 25.09], [-7.44, 7.45, 7.68], [-4.96, 9.93, 7.6], [-4.96, 9.93, 11.08], [-7.44, 7.45, 11.1], [-7.45, 7.45, 14.6], [-4.96, 9.93, 14.6], [-4.96, 9.93, 18.11], [-7.45, 7.45, 18.11], [-7.45, 7.44, 21.63], [-4.97, 9.92, 21.64], [-4.97, 9.92, 25.15], [-7.45, 7.43, 25.1], [-12.4, 12.41, 7.68], [0.0, 0.0, 7.6], [-14.89, 9.93, 11.08], [2.49, 2.49, 11.1], [-12.41, 12.41, 14.6], [0.0, 0.0, 14.6], [0.0, 0.0, 18.11], [2.48, 2.48, 18.11], [-12.42, 12.41, 21.61], [4.96, 4.96, 21.61], [-9.94, 14.88, 25.09], [2.47, 2.47, 25.06], [-2.48, 2.49, 7.68], [0.0, 4.97, 7.6], [0.01, 4.97, 11.08], [-2.48, 2.49, 11.1], [-2.48, 2.48, 14.6], [0.0, 4.96, 14.6], [0.0, 4.96, 18.11], [-2.48, 2.48, 18.11], [-2.49, 2.48, 21.63], [-0.01, 4.96, 21.64], [-0.01, 4.96, 25.15], [-2.49, 2.48, 25.1], [-3.18, 8.08, 48.41], [-4.55, 9.45, 47.09], [-2.62, 10.01, 45.77], [-4.55, 9.45, 42.71], [-2.62, 10.01, 41.39], [-3.18, 8.08, 40.07], [-2.62, 10.01, 37.0], [-3.18, 8.08, 35.68], [-1.25, 8.63, 34.36], [-3.14, 8.04, 31.29], [-4.52, 9.42, 29.97], [-2.6, 9.98, 28.62], [-5.66, 5.59, 48.41], [-7.04, 6.97, 47.09], [-5.11, 7.52, 45.77], [-7.04, 6.97, 42.71], [-5.11, 7.52, 41.39], [-5.66, 5.59, 40.07], [-5.11, 7.52, 37.0], [-5.66, 5.59, 35.68], [-3.73, 6.15, 34.36], [-5.63, 5.56, 31.27], [-7.01, 6.94, 29.95], [-5.08, 7.5, 28.62], [0.13, 7.25, 48.41], [-1.25, 8.63, 47.09], [-4.28, 4.21, 45.77], [-1.25, 8.63, 42.71], [-4.28, 4.21, 41.39], [0.13, 7.25, 40.07], [-4.28, 4.21, 37.0], [0.13, 7.25, 35.68], [-2.9, 2.84, 34.36], [0.18, 7.23, 31.29], [-1.22, 8.6, 29.97], [-4.26, 4.2, 28.61], [0.96, 3.94, 48.41], [-0.42, 5.32, 47.09], [1.51, 5.87, 45.77], [-0.42, 5.32, 42.71], [1.51, 5.87, 41.39], [0.96, 3.94, 40.07], [1.51, 5.87, 37.0], [0.96, 3.94, 35.68], [2.89, 4.49, 34.36], [1.0, 3.9, 31.32], [-0.39, 5.29, 30.01], [1.52, 5.83, 28.64], [-2.35, 4.77, 48.41], [-3.73, 6.15, 47.09], [-1.8, 6.7, 45.77], [-3.73, 6.15, 42.71], [-1.8, 6.7, 41.39], [-2.35, 4.77, 40.07], [-1.8, 6.7, 37.0], [-2.35, 4.77, 35.68], [-0.42, 5.32, 34.36], [-2.33, 4.72, 31.29], [-3.7, 6.12, 29.97], [-1.76, 6.66, 28.66], [-1.52, 1.46, 48.41], [-2.9, 2.84, 47.09], [-0.97, 3.39, 45.77], [-2.9, 2.84, 42.71], [-0.97, 3.39, 41.39], [-1.52, 1.46, 40.07], [-0.97, 3.39, 37.0], [-1.52, 1.46, 35.68], [0.41, 2.01, 34.36], [-1.49, 1.43, 31.28], [-2.87, 2.81, 29.95], [-0.93, 3.38, 28.64], [-10.62, 13.04, 48.41], [2.89, 4.49, 47.09], [4.82, 5.04, 45.77], [2.89, 4.49, 42.71], [4.82, 5.04, 41.39], [-10.62, 13.04, 40.07], [4.82, 5.04, 37.0], [-10.62, 13.04, 35.68], [-8.69, 13.59, 34.36], [-10.57, 13.02, 31.3], [2.91, 4.45, 29.99], [4.84, 5.02, 28.61], [-13.1, 10.56, 48.41], [0.41, 2.01, 47.09], [2.34, 2.56, 45.77], [0.41, 2.01, 42.71], [2.34, 2.56, 41.39], [-13.1, 10.56, 40.07], [2.34, 2.56, 37.0], [-13.1, 10.56, 35.68], [-11.17, 11.11, 34.36], [-13.08, 10.51, 31.3], [0.45, 1.99, 29.99], [2.36, 2.54, 28.69], [-7.31, 12.21, 48.41], [-8.69, 13.59, 47.09], [-11.73, 9.18, 45.77], [-8.69, 13.59, 42.71], [-11.73, 9.18, 41.39], [-7.31, 12.21, 40.07], [-11.73, 9.18, 37.0], [-7.31, 12.21, 35.68], [-10.35, 7.8, 34.36], [-7.28, 12.18, 31.27], [-8.66, 13.56, 29.96], [-11.69, 9.17, 28.63], [-6.49, 8.9, 48.41], [-7.86, 10.28, 47.09], [-5.93, 10.83, 45.77], [-7.86, 10.28, 42.71], [-5.93, 10.83, 41.39], [-6.49, 8.9, 40.07], [-5.93, 10.83, 37.0], [-6.49, 8.9, 35.68], [-4.55, 9.45, 34.36], [-6.45, 8.87, 31.28], [-7.84, 10.25, 29.97], [-5.9, 10.8, 28.61], [-9.79, 9.73, 48.41], [-11.17, 11.11, 47.09], [-9.24, 11.66, 45.77], [-11.17, 11.11, 42.71], [-9.24, 11.66, 41.39], [-9.79, 9.73, 40.07], [-9.24, 11.66, 37.0], [-9.79, 9.73, 35.68], [-7.86, 10.28, 34.36], [-9.75, 9.69, 31.3], [-11.14, 11.08, 30.0], [-9.24, 11.63, 28.63], [-8.97, 6.42, 48.41], [-10.35, 7.8, 47.09], [-8.42, 8.35, 45.77], [-10.35, 7.8, 42.71], [-8.42, 8.35, 41.39], [-8.97, 6.42, 40.07], [-8.42, 8.35, 37.0], [-8.97, 6.42, 35.68], [-7.04, 6.97, 34.36], [-8.93, 6.38, 31.28], [-10.31, 7.78, 29.97], [-8.41, 8.34, 28.64]], "largest_force_eV_per_A": 0.053}, "run_times": ["structure search with the learned potential PET-MAD and D3 (204 atoms): 92 s on 16 vCPUs (AMD EPYC).", "r²SCAN+rVV10 potentials and edges of a bulk crystal in our DFT code, 2 runs (2 to 6 atoms): 8 to 9 s each on 16 vCPUs (AMD EPYC).", "HSE06 band edges of a bulk crystal in our DFT code, 2 runs (2 to 6 atoms): 9 to 24 s each on 16 vCPUs (AMD EPYC, Intel Xeon).", "r²SCAN+rVV10 relaxation of a slab in our DFT code (204 atoms): 1,148 s on 60 vCPUs (Intel Xeon).", "r²SCAN+rVV10 single point of a slab in our DFT code (204 atoms): 838 s on 60 vCPUs (Intel Xeon).", "r²SCAN+rVV10 relaxation of a slab in our DFT code, 2 runs (60 to 144 atoms): 24 to 210 s each on 16 vCPUs (AMD EPYC, Intel Xeon).", "r²SCAN+rVV10 single point of a slab in our DFT code, 2 runs (60 to 144 atoms): 33 to 164 s each on 16 vCPUs (AMD EPYC, Intel Xeon)."]}